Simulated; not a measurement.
{"series": "Thermal ALD from MoI4 and SiH4", "what_changes": "the film or its face", "about": "These values are gathered from the members' own records, and the series may have further members that aren't given here. A pair of members is compared in the methods that have both. The methods disagree on it if two put it in opposite orders, each by more than any stated margin, and it's otherwise too close to tell if one is within that margin. Signs are counted likewise. A percentage is null where the mean size is within the margin. Agreement between methods doesn't show that they're right.", "quantities": [{"quantity": "the lowest temperature at which the film grows, limited or not, in K", "methods_and_checks": ["Our own mean-field simulations of thermal ALD on one face of the film, every 25 °C from 50 to 650 °C, with rate constants from plane-wave DFT: rev-vdW-DF2's structures and vibrations, and each functional's single points. The model has only the film's own surface and buries free carbon only where a quantity says so, so it can miss the decomposition that ends a real window. It assumes that by-products never return, so that an uphill cycle can run, that a dose of Si or B limits itself, and that just one layer of a compound film can react in a cycle, and mixes freely. It also assumes that H and a co-reactant's own species don't crowd the precursor's, though in DFT's layers they do. Many windows rest on that, so a note gives rev-vdW-DF2's value with shared crowding where it differs. Each cycle has its own list of steps, whose choice can change a carbon-bearing precursor's growth hundreds of times, and decide whether there is any. A full layer can jam, since a step's products need their whole size in it, which can give a false lack of growth. Growth can be very sensitive to those sizes: making one residue 7% smaller cut one cycle's a hundredfold, and giving fragments that differ only in H their own sizes, in place of one, moved some onsets by over 200 K, in several functionals alike. Growth counts as the film's where it's near its composition, the precursor doesn't go on depositing with its residues, and no one foreign solid stays favoured, with over one atom a nm² of its foreign elements on the face, through all the doses (in unlimited growth, the precursor's) of the last cycle, or of most of the last ones where they swing. One usually is after some dose, so a real film may be impure. Growth doesn't count as self-limited where a longer dose of the precursor, or of a co-reactant with Al or Zn, was found to raise the deposit steeply, to several layers. All four functionals put every checked deposition from a halide, a carbonyl or RuO4 too far uphill, by about half of its enthalpy's mean size, so a lack of growth, or etching, may be false even where they agree. This model missed our pass mark against published processes (70% of each outcome right, and temperatures within 50 K, better than guessing their median and 75% in order). So did an earlier version, whose cases guided its changes. It ran at its own doses, on flat faces, and is fitted to no case, but wasn't built blind to any. Growth counted, self-limited or not, at any temperature that the paper tried, unless one foreign solid stayed favoured. The figures are rev-vdW-DF2's. Its new cases are too few for a pass. Of 6 processes that grew the metal, it grew it in 3, but all of those are just old cases with one more dose. In 6 that grew an oxide or a nitride, it grew no metal, but nothing else either. For 7 precursors, its temperatures of decomposition were a mean 219 K from the published ones (42% of the absolute temperature; +162 K with its sign), or 120 K (23%; +40 K) if their carbon can become graphite, against 85 K for guessing their median. Many of the published ones are only upper bounds, and one is disputed. On the old cases, which are no test of the changes, it grew the metal in 19 of the 24 that did (RPBE in 4, and rev-vdW-DF2 in 2 if every adsorbate crowds every other), and wrongly in 3 of the 11 that didn't. It was off by 78 K (16%; +58 K) in 18 lowest reported temperatures of growth, against 47 K for guessing, and by 267 K (50%; +255 K) in 8 of decomposition, or 126 K (24%; +37 K) with graphite, against 86 K. Temperatures outside 50 to 650 °C count as those ends, and without graphite 9 of the 15 precursors didn't decompose below 650 °C. Most of the processes that grew the metal burn the ligands of Ru, Rh or Ir, and none confirms the model's growth from a chloride, or of a silicide or an aluminide. The model also missed our pass mark on published processes for Co, Cu, Ni, Pt, W and four nitrides, with no silicide or aluminide among them. They were listed beforehand, but the model was then changed after runs on closely related cycles, and a few weren't calculated. In rev-vdW-DF2 it grew the metal in 13 of 15 that did (7 if every adsorbate crowds every other, and 4 in RPBE), though two of those were only a Cu precursor's own decomposition. The count stayed at 13 until more of nitrogen's steps were added, which made it 14, but that came after these results had been seen, so the gain is no test. It grew the metal in just 2 of 12 more that had been set aside as poorer tests. It grew a conducting nitride in 2 of 10 that did, and only from 450 °C. Of 28 that gave an oxide, another nitride or nothing, it wrongly grew the conductor in 11 (4 with that crowding), and nothing in 14. With O₂ or O₃ as the only co-reactant, all 12 processes of Co, Cu, Ni and W really gave oxides, but it gave the metal in 7. It was off by a mean 122 K (23% of the absolute temperature; +89 K with its sign) in 11 lowest reported temperatures of growth, most of all on the nitrides, against 79 K for guessing their median. In 11 temperatures of decomposition, many only bounds and none on Cu or Ni, it was off by 264 K (51%; +264 K), or 135 K (26%; +84 K) with graphite, against 66 K. Those figures count as 650 °C the 2 that didn't grow below that, and the 7 that didn't decompose (1 with graphite)."], "members": [{"member": "Mo(110)", "note": "With shared crowding, none. The cycles already deposit from 323 K in rev-vdW-DF2 (solid MoSi2), 323 K in r²SCAN+rVV10 (solid MoSi2), 323 K in optB88-vdW (solid MoSi2) and 323 K in RPBE (solid MoSi2), and only the favouring of that solid keeps this from counting. How much of it would form wasn't calculated. MoI3 leaves as fast as its vapour pressure in the model allows at 400 to 425 °C in rev-vdW-DF2; 425 to 525 °C in r²SCAN+rVV10; 425 to 450 °C in optB88-vdW. That rate is an upper bound, and the pressure can be several powers of ten off, so any etching, onset or end of growth there is unsure. In rev-vdW-DF2 MoI4's dose is over 10,000 times its vapour pressure at 50 to 75 °C, so it would probably just condense there. The model doesn't let it, so any growth there may be false.", "rev-vdW-DF2": 598.0, "r²SCAN+rVV10": 798.0, "optB88-vdW": 523.0}, {"member": "Mo₃Si(110)", "note": "None up to 923 K in rev-vdW-DF2, r²SCAN+rVV10, optB88-vdW and RPBE. Any metal from the precursor by itself grows at this compound face's rates, though it would soon cover the face, so such growth may be false. MoI3 leaves as fast as its vapour pressure in the model allows at 425 to 450 °C in r²SCAN+rVV10. That rate is an upper bound, and the pressure can be several powers of ten off, so any etching, onset or end of growth there is unsure. In rev-vdW-DF2 MoI4's dose is over 10,000 times its vapour pressure at 50 to 75 °C, so it would probably just condense there. The model doesn't let it, so any growth there may be false. In rev-vdW-DF2 at 150 to 275 °C a dose converts or removes nearly all of the main solid in the one layer within reach, so with a deeper reach it might go on."}, {"member": "Mo₅Si₃(110)", "note": "None up to 923 K in rev-vdW-DF2, r²SCAN+rVV10, optB88-vdW and RPBE. Any metal from the precursor by itself grows at this compound face's rates, though it would soon cover the face, so such growth may be false. MoI3 leaves as fast as its vapour pressure in the model allows at 400 to 500 °C in rev-vdW-DF2; 425 to 550 °C in r²SCAN+rVV10; 425 to 525 °C in optB88-vdW. That rate is an upper bound, and the pressure can be several powers of ten off, so any etching, onset or end of growth there is unsure. In rev-vdW-DF2 MoI4's dose is over 10,000 times its vapour pressure at 50 to 75 °C, so it would probably just condense there. The model doesn't let it, so any growth there may be false. Growth counts as self-limited at 525 to 550 °C in r²SCAN+rVV10, though it's unlimited at a lower temperature. Only thresholds tell the two apart, so it may still rise in step with the dose."}, {"member": "hexagonal MoSi₂(10-11)", "note": "None up to 923 K in RPBE. With shared crowding, none. The model keeps such atoms on top, for another dose to remove, so a real film may be less pure, or that solid. Any metal from the precursor by itself grows at this compound face's rates, though it would soon cover the face, so such growth may be false. MoI3 leaves as fast as its vapour pressure in the model allows at 425 °C in r²SCAN+rVV10. That rate is an upper bound, and the pressure can be several powers of ten off, so any etching, onset or end of growth there is unsure. In rev-vdW-DF2 MoI4's dose is over 10,000 times its vapour pressure at 50 to 75 °C, so it would probably just condense there. The model doesn't let it, so any growth there may be false. Whether the film grows up to 400 °C in rev-vdW-DF2 is reversed if a metal atom can join or leave the film with one halogen, as at a kink. In rev-vdW-DF2 at 150 to 250 °C a dose converts or removes nearly all of the main solid in the one layer within reach, so with a deeper reach it might go on. Near or below the simulated amounts of I*, DFT's layers rebuild the face or react, so their saturation is unsure, and a real face may go on reacting."}, {"member": "tetragonal MoSi₂(110)", "note": "With shared crowding, none. Any metal from the precursor by itself grows at this compound face's rates, though it would soon cover the face, so such growth may be false. MoI3 leaves as fast as its vapour pressure in the model allows at 400 to 475 °C in rev-vdW-DF2; 425 to 575 °C in r²SCAN+rVV10; 425 to 500 °C in optB88-vdW. That rate is an upper bound, and the pressure can be several powers of ten off, so any etching, onset or end of growth there is unsure. In rev-vdW-DF2 MoI4's dose is over 10,000 times its vapour pressure at 50 to 75 °C, so it would probably just condense there. The model doesn't let it, so any growth there may be false.", "rev-vdW-DF2": 648.0, "r²SCAN+rVV10": 748.0, "optB88-vdW": 648.0, "RPBE": 523.0}, {"member": "tetragonal MoSi₂(112)", "note": "None up to 923 K in RPBE. With shared crowding, 823 K. At 325 °C rev-vdW-DF2 favours solid MoI2 after MoI4, by 0.13 eV an atom. The model keeps such atoms on top, for another dose to remove, so a real film may be less pure, or that solid. Any metal from the precursor by itself grows at this compound face's rates, though it would soon cover the face, so such growth may be false. MoI3 leaves as fast as its vapour pressure in the model allows at 425 °C in r²SCAN+rVV10. That rate is an upper bound, and the pressure can be several powers of ten off, so any etching, onset or end of growth there is unsure. In rev-vdW-DF2 MoI4's dose is over 10,000 times its vapour pressure at 50 to 75 °C, so it would probably just condense there. The model doesn't let it, so any growth there may be false. In rev-vdW-DF2 at 225 to 400 °C a dose converts or removes nearly all of the main solid in the one layer within reach, so with a deeper reach it might go on. Near or below the simulated amounts of Si*, DFT's layers rebuild the face or react, so their saturation is unsure, and a real face may go on reacting.", "rev-vdW-DF2": 548.0, "r²SCAN+rVV10": 523.0, "optB88-vdW": 598.0}]}, {"quantity": "the lowest temperature at which the precursor by itself goes on depositing its metal, or a carbide, nitride, oxide or phosphide of it, in K", "methods_and_checks": ["Our own mean-field simulations of thermal ALD on one face of the film, every 25 °C from 50 to 650 °C, with rate constants from plane-wave DFT: rev-vdW-DF2's structures and vibrations, and each functional's single points. The model has only the film's own surface and buries free carbon only where a quantity says so, so it can miss the decomposition that ends a real window. It assumes that by-products never return, so that an uphill cycle can run, that a dose of Si or B limits itself, and that just one layer of a compound film can react in a cycle, and mixes freely. It also assumes that H and a co-reactant's own species don't crowd the precursor's, though in DFT's layers they do. Many windows rest on that, so a note gives rev-vdW-DF2's value with shared crowding where it differs. Each cycle has its own list of steps, whose choice can change a carbon-bearing precursor's growth hundreds of times, and decide whether there is any. A full layer can jam, since a step's products need their whole size in it, which can give a false lack of growth. Growth can be very sensitive to those sizes: making one residue 7% smaller cut one cycle's a hundredfold, and giving fragments that differ only in H their own sizes, in place of one, moved some onsets by over 200 K, in several functionals alike. Growth counts as the film's where it's near its composition, the precursor doesn't go on depositing with its residues, and no one foreign solid stays favoured, with over one atom a nm² of its foreign elements on the face, through all the doses (in unlimited growth, the precursor's) of the last cycle, or of most of the last ones where they swing. One usually is after some dose, so a real film may be impure. Growth doesn't count as self-limited where a longer dose of the precursor, or of a co-reactant with Al or Zn, was found to raise the deposit steeply, to several layers. All four functionals put every checked deposition from a halide, a carbonyl or RuO4 too far uphill, by about half of its enthalpy's mean size, so a lack of growth, or etching, may be false even where they agree. This model missed our pass mark against published processes (70% of each outcome right, and temperatures within 50 K, better than guessing their median and 75% in order). So did an earlier version, whose cases guided its changes. It ran at its own doses, on flat faces, and is fitted to no case, but wasn't built blind to any. Growth counted, self-limited or not, at any temperature that the paper tried, unless one foreign solid stayed favoured. The figures are rev-vdW-DF2's. Its new cases are too few for a pass. Of 6 processes that grew the metal, it grew it in 3, but all of those are just old cases with one more dose. In 6 that grew an oxide or a nitride, it grew no metal, but nothing else either. For 7 precursors, its temperatures of decomposition were a mean 219 K from the published ones (42% of the absolute temperature; +162 K with its sign), or 120 K (23%; +40 K) if their carbon can become graphite, against 85 K for guessing their median. Many of the published ones are only upper bounds, and one is disputed. On the old cases, which are no test of the changes, it grew the metal in 19 of the 24 that did (RPBE in 4, and rev-vdW-DF2 in 2 if every adsorbate crowds every other), and wrongly in 3 of the 11 that didn't. It was off by 78 K (16%; +58 K) in 18 lowest reported temperatures of growth, against 47 K for guessing, and by 267 K (50%; +255 K) in 8 of decomposition, or 126 K (24%; +37 K) with graphite, against 86 K. Temperatures outside 50 to 650 °C count as those ends, and without graphite 9 of the 15 precursors didn't decompose below 650 °C. Most of the processes that grew the metal burn the ligands of Ru, Rh or Ir, and none confirms the model's growth from a chloride, or of a silicide or an aluminide. The model also missed our pass mark on published processes for Co, Cu, Ni, Pt, W and four nitrides, with no silicide or aluminide among them. They were listed beforehand, but the model was then changed after runs on closely related cycles, and a few weren't calculated. In rev-vdW-DF2 it grew the metal in 13 of 15 that did (7 if every adsorbate crowds every other, and 4 in RPBE), though two of those were only a Cu precursor's own decomposition. The count stayed at 13 until more of nitrogen's steps were added, which made it 14, but that came after these results had been seen, so the gain is no test. It grew the metal in just 2 of 12 more that had been set aside as poorer tests. It grew a conducting nitride in 2 of 10 that did, and only from 450 °C. Of 28 that gave an oxide, another nitride or nothing, it wrongly grew the conductor in 11 (4 with that crowding), and nothing in 14. With O₂ or O₃ as the only co-reactant, all 12 processes of Co, Cu, Ni and W really gave oxides, but it gave the metal in 7. It was off by a mean 122 K (23% of the absolute temperature; +89 K with its sign) in 11 lowest reported temperatures of growth, most of all on the nitrides, against 79 K for guessing their median. In 11 temperatures of decomposition, many only bounds and none on Cu or Ni, it was off by 264 K (51%; +264 K), or 135 K (26%; +84 K) with graphite, against 66 K. Those figures count as 650 °C the 2 that didn't grow below that, and the 7 that didn't decompose (1 with graphite)."], "members": [{"member": "Mo(110)", "note": "MoI3 leaves as fast as its vapour pressure in the model allows at 400 to 425 °C in rev-vdW-DF2; 425 to 525 °C in r²SCAN+rVV10; 425 to 450 °C in optB88-vdW. That rate is an upper bound, and the pressure can be several powers of ten off, so any etching, onset or end of growth there is unsure. In rev-vdW-DF2 MoI4's dose is over 10,000 times its vapour pressure at 50 to 75 °C, so it would probably just condense there. The model doesn't let it, so any growth there may be false.", "rev-vdW-DF2": 523.0, "r²SCAN+rVV10": 623.0, "optB88-vdW": 548.0}, {"member": "Mo₃Si(110)", "note": "Any metal from the precursor by itself grows at this compound face's rates, though it would soon cover the face, so such growth may be false. MoI3 leaves as fast as its vapour pressure in the model allows at 425 to 450 °C in r²SCAN+rVV10. That rate is an upper bound, and the pressure can be several powers of ten off, so any etching, onset or end of growth there is unsure. In rev-vdW-DF2 MoI4's dose is over 10,000 times its vapour pressure at 50 to 75 °C, so it would probably just condense there. The model doesn't let it, so any growth there may be false.", "rev-vdW-DF2": 423.0, "RPBE": 398.0}, {"member": "Mo₅Si₃(110)", "note": "Any metal from the precursor by itself grows at this compound face's rates, though it would soon cover the face, so such growth may be false. MoI3 leaves as fast as its vapour pressure in the model allows at 400 to 500 °C in rev-vdW-DF2; 425 to 550 °C in r²SCAN+rVV10; 425 to 500 °C in optB88-vdW. That rate is an upper bound, and the pressure can be several powers of ten off, so any etching, onset or end of growth there is unsure. In rev-vdW-DF2 MoI4's dose is over 10,000 times its vapour pressure at 50 to 75 °C, so it would probably just condense there. The model doesn't let it, so any growth there may be false.", "rev-vdW-DF2": 698.0, "r²SCAN+rVV10": 798.0, "optB88-vdW": 673.0, "RPBE": 623.0}, {"member": "hexagonal MoSi₂(10-11)", "note": "Any metal from the precursor by itself grows at this compound face's rates, though it would soon cover the face, so such growth may be false. MoI3 leaves as fast as its vapour pressure in the model allows at 425 °C in r²SCAN+rVV10. That rate is an upper bound, and the pressure can be several powers of ten off, so any etching, onset or end of growth there is unsure. In rev-vdW-DF2 MoI4's dose is over 10,000 times its vapour pressure at 50 to 75 °C, so it would probably just condense there. The model doesn't let it, so any growth there may be false. Near or below the simulated amounts of I*, DFT's layers rebuild the face or react, so their saturation is unsure, and a real face may go on reacting.", "rev-vdW-DF2": 423.0, "optB88-vdW": 423.0}, {"member": "tetragonal MoSi₂(110)", "note": "Any metal from the precursor by itself grows at this compound face's rates, though it would soon cover the face, so such growth may be false. MoI3 leaves as fast as its vapour pressure in the model allows at 400 to 475 °C in rev-vdW-DF2; 425 to 575 °C in r²SCAN+rVV10; 425 to 500 °C in optB88-vdW. That rate is an upper bound, and the pressure can be several powers of ten off, so any etching, onset or end of growth there is unsure. In rev-vdW-DF2 MoI4's dose is over 10,000 times its vapour pressure at 50 to 75 °C, so it would probably just condense there. The model doesn't let it, so any growth there may be false.", "rev-vdW-DF2": 648.0, "r²SCAN+rVV10": 748.0, "optB88-vdW": 648.0, "RPBE": 573.0}, {"member": "tetragonal MoSi₂(112)", "note": "Any metal from the precursor by itself grows at this compound face's rates, though it would soon cover the face, so such growth may be false. MoI3 leaves as fast as its vapour pressure in the model allows at 425 °C in r²SCAN+rVV10. That rate is an upper bound, and the pressure can be several powers of ten off, so any etching, onset or end of growth there is unsure. In rev-vdW-DF2 MoI4's dose is over 10,000 times its vapour pressure at 50 to 75 °C, so it would probably just condense there. The model doesn't let it, so any growth there may be false.", "rev-vdW-DF2": 573.0, "r²SCAN+rVV10": 598.0, "optB88-vdW": 598.0, "RPBE": 573.0}]}, {"quantity": "the width of the film's window of self-limited growth up to 400 °C, in K (25 for each temperature in it)", "methods_and_checks": ["Our own mean-field simulations of thermal ALD on one face of the film, every 25 °C from 50 to 650 °C, with rate constants from plane-wave DFT: rev-vdW-DF2's structures and vibrations, and each functional's single points. The model has only the film's own surface and buries free carbon only where a quantity says so, so it can miss the decomposition that ends a real window. It assumes that by-products never return, so that an uphill cycle can run, that a dose of Si or B limits itself, and that just one layer of a compound film can react in a cycle, and mixes freely. It also assumes that H and a co-reactant's own species don't crowd the precursor's, though in DFT's layers they do. Many windows rest on that, so a note gives rev-vdW-DF2's value with shared crowding where it differs. Each cycle has its own list of steps, whose choice can change a carbon-bearing precursor's growth hundreds of times, and decide whether there is any. A full layer can jam, since a step's products need their whole size in it, which can give a false lack of growth. Growth can be very sensitive to those sizes: making one residue 7% smaller cut one cycle's a hundredfold, and giving fragments that differ only in H their own sizes, in place of one, moved some onsets by over 200 K, in several functionals alike. Growth counts as the film's where it's near its composition, the precursor doesn't go on depositing with its residues, and no one foreign solid stays favoured, with over one atom a nm² of its foreign elements on the face, through all the doses (in unlimited growth, the precursor's) of the last cycle, or of most of the last ones where they swing. One usually is after some dose, so a real film may be impure. Growth doesn't count as self-limited where a longer dose of the precursor, or of a co-reactant with Al or Zn, was found to raise the deposit steeply, to several layers. All four functionals put every checked deposition from a halide, a carbonyl or RuO4 too far uphill, by about half of its enthalpy's mean size, so a lack of growth, or etching, may be false even where they agree. This model missed our pass mark against published processes (70% of each outcome right, and temperatures within 50 K, better than guessing their median and 75% in order). So did an earlier version, whose cases guided its changes. It ran at its own doses, on flat faces, and is fitted to no case, but wasn't built blind to any. Growth counted, self-limited or not, at any temperature that the paper tried, unless one foreign solid stayed favoured. The figures are rev-vdW-DF2's. Its new cases are too few for a pass. Of 6 processes that grew the metal, it grew it in 3, but all of those are just old cases with one more dose. In 6 that grew an oxide or a nitride, it grew no metal, but nothing else either. For 7 precursors, its temperatures of decomposition were a mean 219 K from the published ones (42% of the absolute temperature; +162 K with its sign), or 120 K (23%; +40 K) if their carbon can become graphite, against 85 K for guessing their median. Many of the published ones are only upper bounds, and one is disputed. On the old cases, which are no test of the changes, it grew the metal in 19 of the 24 that did (RPBE in 4, and rev-vdW-DF2 in 2 if every adsorbate crowds every other), and wrongly in 3 of the 11 that didn't. It was off by 78 K (16%; +58 K) in 18 lowest reported temperatures of growth, against 47 K for guessing, and by 267 K (50%; +255 K) in 8 of decomposition, or 126 K (24%; +37 K) with graphite, against 86 K. Temperatures outside 50 to 650 °C count as those ends, and without graphite 9 of the 15 precursors didn't decompose below 650 °C. Most of the processes that grew the metal burn the ligands of Ru, Rh or Ir, and none confirms the model's growth from a chloride, or of a silicide or an aluminide. The model also missed our pass mark on published processes for Co, Cu, Ni, Pt, W and four nitrides, with no silicide or aluminide among them. They were listed beforehand, but the model was then changed after runs on closely related cycles, and a few weren't calculated. In rev-vdW-DF2 it grew the metal in 13 of 15 that did (7 if every adsorbate crowds every other, and 4 in RPBE), though two of those were only a Cu precursor's own decomposition. The count stayed at 13 until more of nitrogen's steps were added, which made it 14, but that came after these results had been seen, so the gain is no test. It grew the metal in just 2 of 12 more that had been set aside as poorer tests. It grew a conducting nitride in 2 of 10 that did, and only from 450 °C. Of 28 that gave an oxide, another nitride or nothing, it wrongly grew the conductor in 11 (4 with that crowding), and nothing in 14. With O₂ or O₃ as the only co-reactant, all 12 processes of Co, Cu, Ni and W really gave oxides, but it gave the metal in 7. It was off by a mean 122 K (23% of the absolute temperature; +89 K with its sign) in 11 lowest reported temperatures of growth, most of all on the nitrides, against 79 K for guessing their median. In 11 temperatures of decomposition, many only bounds and none on Cu or Ni, it was off by 264 K (51%; +264 K), or 135 K (26%; +84 K) with graphite, against 66 K. Those figures count as 650 °C the 2 that didn't grow below that, and the 7 that didn't decompose (1 with graphite)."], "members": [{"member": "Mo(110)", "note": "MoI3 leaves as fast as its vapour pressure in the model allows at 400 to 425 °C in rev-vdW-DF2; 425 to 525 °C in r²SCAN+rVV10; 425 to 450 °C in optB88-vdW. That rate is an upper bound, and the pressure can be several powers of ten off, so any etching, onset or end of growth there is unsure. In rev-vdW-DF2 MoI4's dose is over 10,000 times its vapour pressure at 50 to 75 °C, so it would probably just condense there. The model doesn't let it, so any growth there may be false.", "rev-vdW-DF2": 0.0, "r²SCAN+rVV10": 0.0}, {"member": "Mo₃Si(110)", "note": "Any metal from the precursor by itself grows at this compound face's rates, though it would soon cover the face, so such growth may be false. MoI3 leaves as fast as its vapour pressure in the model allows at 425 to 450 °C in r²SCAN+rVV10. That rate is an upper bound, and the pressure can be several powers of ten off, so any etching, onset or end of growth there is unsure. In rev-vdW-DF2 MoI4's dose is over 10,000 times its vapour pressure at 50 to 75 °C, so it would probably just condense there. The model doesn't let it, so any growth there may be false. In rev-vdW-DF2 at 150 to 275 °C a dose converts or removes nearly all of the main solid in the one layer within reach, so with a deeper reach it might go on.", "rev-vdW-DF2": 0.0, "r²SCAN+rVV10": 0.0, "optB88-vdW": 0.0, "RPBE": 0.0}, {"member": "Mo₅Si₃(110)", "note": "Any metal from the precursor by itself grows at this compound face's rates, though it would soon cover the face, so such growth may be false. MoI3 leaves as fast as its vapour pressure in the model allows at 400 to 500 °C in rev-vdW-DF2; 425 to 550 °C in r²SCAN+rVV10; 425 to 525 °C in optB88-vdW. That rate is an upper bound, and the pressure can be several powers of ten off, so any etching, onset or end of growth there is unsure. In rev-vdW-DF2 MoI4's dose is over 10,000 times its vapour pressure at 50 to 75 °C, so it would probably just condense there. The model doesn't let it, so any growth there may be false. Growth counts as self-limited at 525 to 550 °C in r²SCAN+rVV10, though it's unlimited at a lower temperature. Only thresholds tell the two apart, so it may still rise in step with the dose.", "rev-vdW-DF2": 0.0, "r²SCAN+rVV10": 0.0, "optB88-vdW": 0.0, "RPBE": 0.0}, {"member": "hexagonal MoSi₂(10-11)", "note": "With shared crowding, 0 K. The model keeps such atoms on top, for another dose to remove, so a real film may be less pure, or that solid. Any metal from the precursor by itself grows at this compound face's rates, though it would soon cover the face, so such growth may be false. MoI3 leaves as fast as its vapour pressure in the model allows at 425 °C in r²SCAN+rVV10. That rate is an upper bound, and the pressure can be several powers of ten off, so any etching, onset or end of growth there is unsure. In rev-vdW-DF2 MoI4's dose is over 10,000 times its vapour pressure at 50 to 75 °C, so it would probably just condense there. The model doesn't let it, so any growth there may be false. Whether the film grows up to 400 °C in rev-vdW-DF2 is reversed if a metal atom can join or leave the film with one halogen, as at a kink. In rev-vdW-DF2 at 150 to 250 °C a dose converts or removes nearly all of the main solid in the one layer within reach, so with a deeper reach it might go on. Near or below the simulated amounts of I*, DFT's layers rebuild the face or react, so their saturation is unsure, and a real face may go on reacting.", "r²SCAN+rVV10": 0.0, "RPBE": 0.0}, {"member": "tetragonal MoSi₂(110)", "note": "Any metal from the precursor by itself grows at this compound face's rates, though it would soon cover the face, so such growth may be false. MoI3 leaves as fast as its vapour pressure in the model allows at 400 to 475 °C in rev-vdW-DF2; 425 to 575 °C in r²SCAN+rVV10; 425 to 500 °C in optB88-vdW. That rate is an upper bound, and the pressure can be several powers of ten off, so any etching, onset or end of growth there is unsure. In rev-vdW-DF2 MoI4's dose is over 10,000 times its vapour pressure at 50 to 75 °C, so it would probably just condense there. The model doesn't let it, so any growth there may be false.", "rev-vdW-DF2": 0.0, "r²SCAN+rVV10": 0.0}, {"member": "tetragonal MoSi₂(112)", "note": "With shared crowding, 0 K. At 325 °C rev-vdW-DF2 favours solid MoI2 after MoI4, by 0.13 eV an atom. The model keeps such atoms on top, for another dose to remove, so a real film may be less pure, or that solid. Any metal from the precursor by itself grows at this compound face's rates, though it would soon cover the face, so such growth may be false. MoI3 leaves as fast as its vapour pressure in the model allows at 425 °C in r²SCAN+rVV10. That rate is an upper bound, and the pressure can be several powers of ten off, so any etching, onset or end of growth there is unsure. In rev-vdW-DF2 MoI4's dose is over 10,000 times its vapour pressure at 50 to 75 °C, so it would probably just condense there. The model doesn't let it, so any growth there may be false. In rev-vdW-DF2 at 225 to 400 °C a dose converts or removes nearly all of the main solid in the one layer within reach, so with a deeper reach it might go on. Near or below the simulated amounts of Si*, DFT's layers rebuild the face or react, so their saturation is unsure, and a real face may go on reacting.", "RPBE": 0.0}]}]}